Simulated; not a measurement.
{"property": "local vibrational modes of a defect", "host": "zinc-blende AlAs", "formula": "AlAs", "defect": "O on a site of As paired with Si on a site of Al", "symbol": "O_As–Si_Al", "charge": "+1", "space_group_of_the_host": "F-43m", "series": ["Local modes of O on a site of As paired with another defect, in zinc-blende AlAs", "Local modes of O_As–Si_Al in zinc-blende AlAs, by charge", "Local modes of O_As–Si_Al(+1) across hosts"], "method": "Every value is calculated by DFT, and not measured, in the plane-wave PAW program VASP 6.6.1, and is in the meta-GGA r²SCAN unless it's under another method's name. The cell has 64 sites, on the lattice of r²SCAN in our DFT code, with a shifted 2×2×2 k-mesh, a cutoff of 500 eV and the PAW files Al, As_GW, O_GW_new and Si. Its charge has a uniform background, and its forces no correction for that. Each run began with a rough one in PBEsol, from neutral atoms, whose mismatch in charge can set off a BRMIX warning there. The form and spin that it starts from were the lowest at this charge in HSE06, in a search of many sites, shapes and spins in our DFT code, on an earlier build, in which this charge is stable for some Fermi levels. That leaves out states whose carrier spreads into the host's bands. Such a search misses a lower form in about 4% of cases. r²SCAN relaxed that start, and moved each light atom (O#2 and Si#1) by ±0.02 Å along three axes. The other force constants began as the perfect supercell's in r²SCAN, with guessed springs for new bonds. Those that a local mode needs were then calculated, by further moves along it, until at least 95% of it lay along calculated moves. That analysis is by our own code. To compare methods, r²SCAN, the screened hybrid HSE06 and the GGAs PBEsol and RPBE were each set to relax the defect in a cell of 64 sites with one k-point, and to move it there along the highest of those modes, up to three (only the highest of a degenerate set), allowing for a small change in their shape. All keep that one lattice. Each method's own would change its values. There is no dispersion term, spin–orbit coupling, temperature or zero-point expansion of the lattice.", "lab_check": "For modes of heavier atoms, r²SCAN passed a check against 45 measured lines in semiconductors, with none in an oxide. It found no mode for one. Its harmonic values of the rest were 2.0% off on average and 9% at worst, and its changes between defects in one host were 8% off, with the right sign in 269 of the 270 that were over 3%. HSE06 was about 2% off, and PBEsol and RPBE 3 to 4% too low. Over both H and heavier atoms, 45 isotope shifts were 4.6% off. Most of the measured lines were read in abstracts, reviews and tables, and no mode in a gap of the host's bands was among them.", "known_error": "No larger cell was tried in this host. In silicon, a cell of this size with this k-mesh mostly gave wavenumbers up to 3% lower than one of 216 sites, and another structure for H beside Pt or Ag. Harder PAW files at 950 eV changed 115 defects' modes by 0.5% on average and 7% at most. Moving every atom changed three defects' by at most 0.2%. A mode near a band's edge can count as local in one cell and not in another, and one can be missed if it's weakly localised, above all in a gap, or if it lies mostly on a displaced neighbour. Under 1,000 cm⁻¹ HSE06's values, which come from its forces, are now and then rough. ", "definitions": "A local mode here lies outside the perfect crystal's phonon bands (over 1% above their top, or in a gap and 2.5% clear of them), and has at least 30% of its kinetic energy on the light atoms and their neighbours. The defect's other atoms may have modes of their own, which are given apart, and only where they were calculated and lie over 2% above the bands. The point group is that of the atoms within about 3 Å of the defect, to 0.05 Å. Modes that it makes degenerate are given as one, at their mean, since the cell's shape and its k-points can split them, and can lower the point group too. Wavenumbers are harmonic unless they're called anharmonic, and are for each element's commonest isotope. Whether a mode shows in infrared absorption or Raman scattering isn't calculated. A light atom's force constants and own wavenumbers are with every other atom held, along its three principal axes, and aren't lines of a spectrum. Its quartiles are those of the wavenumbers among which its kinetic energy along that axis is shared once all atoms move. Inside the host's bands these are rough, since they rest mostly on the perfect crystal's force constants, and are no sharp lines. A small v is a vacancy.", "structure_in_r²SCAN": {"shape": "One Si lies on a 4-fold site of Al, with 3 As at 2.37 Å. One O lies 0.68 Å from a 4-fold site of As, with 3 Al at 1.92 Å. Those two atoms are 3.38 Å apart.", "point_group": "C3v", "atoms_Å": {"Si#1": "0.000 0.000 0.000", "O#2": "-1.955 -1.953 1.952", "Al#3": "-2.849 -0.512 2.846", "Al#4": "-2.849 -2.848 0.511", "Al#5": "-0.513 -2.848 2.846", "As#6": "1.308 1.308 1.485", "As#7": "-1.486 1.307 -1.308", "As#8": "1.308 -1.485 -1.308", "As#9": "-1.581 1.144 4.282", "As#10": "-4.283 1.145 1.579", "As#11": "1.144 -4.283 1.580", "As#12": "-1.581 -4.283 -1.144", "As#13": "-4.283 -1.580 -1.145"}, "largest_force_left_eV/Å": 0.003}, "electrons_in_r²SCAN": {"net_spin_μB": 1, "moments_in_the_atoms'_spheres_μB": {"Si#1": 0.24}, "least_gap_within_one_spin_at_the_k_point_eV": 1.37, "energies_of_other_net_spins_above_it_unrelaxed_with_64_sites_and_one_k_point_eV": {"3 μB": 2.21}}, "top_of_the_host's_phonon_bands_in_r²SCAN": "404 cm⁻¹, from the force constants of a perfect cell of 216 sites. Those lack the long-range field of the longest longitudinal optical waves, which may lie higher, or in a gap. Without that field a gap among the optical bands can also close, and a mode in it then isn't listed.", "local_modes": [{"r²SCAN_wavenumber_cm⁻¹": 479, "degeneracy": 2, "split_in_this_cell_into_cm⁻¹": [479, 478], "lies": "19% above the host's phonon bands", "shares_of_its_kinetic_energy": {"O#2": 0.75, "Al#4": 0.07, "Al#3": 0.07, "Al#5": 0.07}, "isotopes_in_r²SCAN": [{"change": "¹⁸O in place of ¹⁶O at O#2", "wavenumber_cm⁻¹": 459, "shift_cm⁻¹": -20.0}], "by_method_with_64_sites_and_one_k_point_cm⁻¹": {"r²SCAN": 478, "HSE06": 480, "PBEsol": 480, "RPBE": 475}, "methods'_range_as_%_of_their_mean": 1.2}, {"r²SCAN_wavenumber_cm⁻¹": 409, "degeneracy": 1, "lies": "1% above the host's phonon bands, but so near them that the longest longitudinal optical waves, which the cell lacks, may reach it", "motion": "It's mostly a motion of other atoms, with under a tenth of its kinetic energy on O#2 and Si#1.", "shares_of_its_kinetic_energy": {"Al#5": 0.24, "Al#4": 0.24, "Al#3": 0.24, "O#2": 0.07}, "moves_for_a_longest_of_1": {"Si#1": "0.07 0.07 -0.06", "O#2": "0.39 0.40 -0.41", "Al#3": "-0.57 0.58 0.58", "Al#4": "-0.57 -0.58 -0.58", "Al#5": "0.58 -0.57 0.58", "As#9": "0.01 -0.06 -0.05", "As#10": "0.05 -0.05 -0.01", "As#11": "-0.06 0.06 -0.01", "As#12": "0.01 0.06 0.05", "As#13": "0.06 0.01 0.06"}, "changes_of_bonds_with_those_moves": {"O#2–Al#4": 1.04, "O#2–Al#3": 1.04, "O#2–Al#5": 1.05}, "isotopes_in_r²SCAN": [{"change": "¹⁸O in place of ¹⁶O at O#2", "no_value": "It then mixes with other modes, or no longer counts as local."}], "by_method_with_64_sites_and_one_k_point_cm⁻¹": {"r²SCAN": 409, "HSE06": 411, "PBEsol": 402, "RPBE": 404}, "methods'_range_as_%_of_their_mean": 2.3}, {"r²SCAN_wavenumber_cm⁻¹": 275, "degeneracy": 1, "lies": "in the gap between the host's phonon bands, from 217 to 329 cm⁻¹", "shares_of_its_kinetic_energy": {"O#2": 0.57, "Al#5": 0.06, "Al#4": 0.06, "Al#3": 0.06}, "moves_for_a_longest_of_1": {"Si#1": "-0.07 -0.07 0.07", "O#2": "0.57 0.58 -0.58", "Al#3": "0.16 0.10 -0.15", "Al#4": "0.16 0.16 -0.10", "Al#5": "0.11 0.16 -0.16"}, "direction_of_O#2's_move": "0° from a ⟨111⟩ direction", "isotopes_in_r²SCAN": [{"change": "¹⁸O in place of ¹⁶O at O#2", "wavenumber_cm⁻¹": 265, "shift_cm⁻¹": -9.5}], "by_method_with_64_sites_and_one_k_point_cm⁻¹": {"r²SCAN": 266, "HSE06": 269, "PBEsol": 248, "RPBE": 268}, "methods'_range_as_%_of_their_mean": 8.0}, {"r²SCAN_wavenumber_cm⁻¹": 251, "degeneracy": 1, "lies": "in the gap between the host's phonon bands, from 217 to 329 cm⁻¹", "shares_of_its_kinetic_energy": {"Si#1": 0.59, "As#6": 0.1, "As#8": 0.1, "As#7": 0.1}, "moves_for_a_longest_of_1": {"Si#1": "-0.58 -0.58 0.58", "O#2": "-0.07 -0.06 0.07", "As#6": "0.16 0.16 0.11", "As#7": "-0.12 0.16 -0.16", "As#8": "0.16 -0.12 -0.16"}, "changes_of_bonds_with_those_moves": {"Si#1–As#6": 0.52, "Si#1–As#7": 0.52, "Si#1–As#8": 0.52}, "direction_of_Si#1's_move": "0° from a ⟨111⟩ direction", "isotopes_in_r²SCAN": [{"change": "³⁰Si in place of ²⁸Si at Si#1", "wavenumber_cm⁻¹": 246, "shift_cm⁻¹": -4.9}]}, {"r²SCAN_wavenumber_cm⁻¹": 240, "degeneracy": 2, "split_in_this_cell_into_cm⁻¹": [241, 239], "lies": "in the gap between the host's phonon bands, from 217 to 329 cm⁻¹", "shares_of_its_kinetic_energy": {"Al#3": 0.15, "Al#5": 0.14, "Al#4": 0.14, "O#2": 0.12, "As#12": 0.05, "As#9": 0.05, "As#11": 0.05, "As#10": 0.05, "As#13": 0.05}, "isotopes_in_r²SCAN": [{"change": "¹⁸O in place of ¹⁶O at O#2", "wavenumber_cm⁻¹": 238, "shift_cm⁻¹": -1.8}]}], "light_atoms_in_r²SCAN": [{"atom": "O#2", "neighbours_Å": {"Al#4": 1.917, "Al#3": 1.917, "Al#5": 1.918}, "principal_axes": [{"axis": "-0.04 -0.68 -0.73", "force_constant_eV/Å²": 11.0, "own_wavenumber_cm⁻¹": 433, "quartiles_cm⁻¹": [480, 480, 480]}, {"axis": "0.82 -0.44 0.37", "force_constant_eV/Å²": 11.0, "own_wavenumber_cm⁻¹": 432, "quartiles_cm⁻¹": [400, 480, 480]}, {"axis": "-0.58 -0.58 0.58", "force_constant_eV/Å²": 5.63, "own_wavenumber_cm⁻¹": 310, "quartiles_cm⁻¹": [270, 270, 380]}]}, {"atom": "Si#1", "neighbours_Å": {"As#6": 2.372, "As#7": 2.372, "As#8": 2.372}, "principal_axes": [{"axis": "0.66 0.09 0.75", "force_constant_eV/Å²": 12.0, "own_wavenumber_cm⁻¹": 342, "quartiles_cm⁻¹": [350, 380, 380]}, {"axis": "0.49 -0.81 -0.32", "force_constant_eV/Å²": 12.0, "own_wavenumber_cm⁻¹": 341, "quartiles_cm⁻¹": [350, 380, 380]}, {"axis": "-0.58 -0.58 0.58", "force_constant_eV/Å²": 5.21, "own_wavenumber_cm⁻¹": 225, "quartiles_cm⁻¹": [160, 250, 250]}]}], "bonds_by_method_with_64_sites_and_one_k_point_Å": {"mean from O#2 to Al#4, Al#3 and Al#5": {"r²SCAN": 1.917, "HSE06": 1.915, "PBEsol": 1.913, "RPBE": 1.924}, "mean from Si#1 to As#6, As#7 and As#8": {"r²SCAN": 2.372, "HSE06": 2.369, "PBEsol": 2.377, "RPBE": 2.381}}, "host_crystal": {"primitive_cell_Å": ["2.8394 -2.8394 0.0000", "-2.8394 0.0000 -2.8393", "2.8394 2.8394 0.0000"], "supercell_matrices": {"64 sites": [[-2, -4, -2], [-2, 0, 2], [-2, 0, -2]]}}, "run_times": ["r²SCAN relaxation, force constants and local modes, in VASP, in the small cell, on a 2×2×2 k-mesh (64 atoms): 6,012 s on 32 vCPUs (Intel Xeon).", "r²SCAN relaxation and displacements, in VASP, in the small cell (64 atoms): 1,295 s on 16 vCPUs (AMD EPYC).", "HSE06 relaxation and displacements, in VASP, in the small cell (64 atoms): 1,329 s on 32 vCPUs (AMD EPYC).", "PBEsol relaxation and displacements, in VASP, in the small cell (64 atoms): 415 s on 16 vCPUs (AMD EPYC).", "RPBE relaxation and displacements, in VASP, in the small cell (64 atoms): 375 s on 16 vCPUs (AMD EPYC).", "r²SCAN single point at another spin, in VASP, in the small cell (64 atoms): 104 s on 16 vCPUs (AMD EPYC)."]}